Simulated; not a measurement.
{"formula": "Ba3Pd3Ge", "space_group": "Cmcm", "property": "Bader charges", "method": {"name": "r²SCAN, with Bader's analysis of the density", "program": "our DFT code", "known_error": "In our tests on over 100 crystals, our DFT code's and VASP's mean charges of an element differed by 0.01 e in the median, and by about 0.3 e at most, in perchlorates, where our DFT code's match a calculation with all the electrons."}, "notes": ["Sites are numbered by element in the order of the structure's list, and are given only where an element's atoms differ by 0.05 e or more.", "A Bader charge is not an oxidation state: in a salt it's usually smaller, and in an alloy it also counts how the atoms share the space.", "Our own script averages the atoms' charges, and gives any maximum of the density on a bond between two like atoms of a non-metal or metalloid to those atoms.", "Electrons between the atoms, as in an electride, count as an atom's unless the density has a maximum there."], "values": {"mean_charges_e": {"Ba": 1.13, "Pd": -0.95, "Ge": -0.55}, "charges_of_unlike_sites_e": {"Pd1": -1.2, "Pd2": -0.82}, "mean_basin_volumes_Å3": {"Ba": 28.4, "Pd": 26.9, "Ge": 26.8}}, "structure": {"cell": {"a": 4.422, "b": 11.634, "c": 14.997}, "sites": [["Ba", "4c", 0, 0.0085, 0.25], ["Ba", "8f", 0, 0.2731, 0.6028], ["Pd", "4c", 0, 0.3174, 0.25], ["Pd", "8f", 0, 0.4409, 0.0816], ["Ge", "4a", 0, 0, 0]], "relaxed_in": "r²SCAN", "starting_structure": "a guess, made by putting other elements into a known structure and scaling its cell"}, "ground_state": {"method": "r²SCAN", "program": "our DFT code", "energy_above_hull_meV_per_atom": 89, "magnetic_order": "none"}, "run_times": {"this_property": ["Our DFT code, r²SCAN single point with Bader charges (14 atoms, 288 k-points): 15 s on 16 vCPUs (AMD EPYC)."]}}